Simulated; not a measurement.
{"formula": "Y6Rh2Ge", "space_group": "Immm", "property": "Bader charges", "method": {"name": "r²SCAN, with Bader's analysis of the density", "program": "our DFT code", "known_error": "In our tests on over 100 crystals, our DFT code's and VASP's mean charges of an element differed by 0.01 e in the median, and by about 0.3 e at most, in perchlorates, where our DFT code's match a calculation with all the electrons."}, "notes": ["Sites are numbered by element in the order of the structure's list, and are given only where an element's atoms differ by 0.05 e or more.", "A Bader charge is not an oxidation state: in a salt it's usually smaller, and in an alloy it also counts how the atoms share the space.", "Our own script averages the atoms' charges, and gives any maximum of the density on a bond between two like atoms of a non-metal or metalloid to those atoms.", "Electrons between the atoms, as in an electride, count as an atom's unless the density has a maximum there."], "structure": {"cell": {"a": 9.383, "b": 9.649, "c": 10.11}, "sites": [["Y", "8l", 0, 0.3044, 0.2375], ["Y", "8m", 0.1905, 0, 0.169], ["Y", "8n", 0.2801, 0.3234, 0], ["Rh", "4g", 0, 0.1651, 0], ["Rh", "4i", 0, 0, 0.37], ["Ge", "2b", 0, 0.5, 0.5], ["Ge", "2d", 0.5, 0, 0.5]], "relaxed_in": "r²SCAN", "starting_structure": "a guess, made by putting other elements into a known structure and scaling its cell"}, "values": {"mean_charges_e": {"Y": 1.18, "Rh": -2.39, "Ge": -2.28}, "charges_of_unlike_sites_e": {"Y1": 0.9, "Y2": 1.3, "Y3": 1.33, "Rh1": -2.36, "Rh2": -2.41, "Ge1": -2.39, "Ge2": -2.18}, "mean_basin_volumes_Å3": {"Y": 21.0, "Rh": 31.4, "Ge": 39.7}}, "ground_state": {"method": "r²SCAN", "program": "our DFT code", "energy_above_hull_meV_per_atom": 79, "magnetic_order": "none"}, "run_times": {"this_property": ["Our DFT code, r²SCAN single point with Bader charges (18 atoms, 192 k-points): 29 s on 16 vCPUs (Intel Xeon)."]}}